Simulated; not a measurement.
{"formula": "Mg6IrPt5", "space_group": "Cmmm", "property": "Bader charges", "method": {"name": "r²SCAN, with Bader's analysis of the density", "program": "our DFT code", "known_error": "In our tests on over 100 crystals, our DFT code's and VASP's mean charges of an element differed by 0.01 e in the median, and by about 0.3 e at most, in perchlorates, where our DFT code's match a calculation with all the electrons."}, "notes": ["Sites are numbered by element in the order of the structure's list, and are given only where an element's atoms differ by 0.05 e or more.", "A Bader charge is not an oxidation state: in a salt it's usually smaller, and in an alloy it also counts how the atoms share the space.", "Our own script averages the atoms' charges, and gives any maximum of the density on a bond between two like atoms of a non-metal or metalloid to those atoms.", "Electrons between the atoms, as in an electride, count as an atom's unless the density has a maximum there.", "The values leave out spin–orbit coupling."], "values": {"mean_charges_e": {"Mg": 1.62, "Ir": -1.71, "Pt": -1.61}, "charges_of_unlike_sites_e": {"Pt1": -1.6, "Pt2": -1.65, "Pt3": -1.56}, "mean_basin_volumes_Å3": {"Mg": 5.0, "Ir": 25.9, "Pt": 25.5}}, "structure": {"cell": {"a": 4.249, "b": 12.74, "c": 6.791}, "sites": [["Mg", "4k", 0, 0, 0.2472], ["Mg", "8n", 0, 0.3343, 0.2472], ["Ir", "2b", 0.5, 0, 0], ["Pt", "2c", 0.5, 0, 0.5], ["Pt", "4i", 0, 0.1665, 0], ["Pt", "4j", 0, 0.1677, 0.5]], "relaxed_in": "r²SCAN", "starting_structure": "a guess, made by putting other elements into another crystal's structure, and relaxing or resizing it with learned potentials"}, "ground_state": {"method": "r²SCAN", "program": "our DFT code", "energy_above_hull_meV_per_atom": 14, "magnetic_order": "none"}, "run_times": {"this_property": ["Our DFT code, r²SCAN single point with Bader charges (12 atoms, 480 k-points): 37 s on 4 vCPUs (AMD EPYC)."]}}